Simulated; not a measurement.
{"material": "I4/mmm Ba₃In₂O₆(001) on Fm-3m HfO₂(111)", "family": "junctions of semiconductors and insulators", "design": {"substrate": "HfO2 Fm-3m", "film": "Ba3In2O6", "fit": 1}, "method": "One abrupt interface between two stoichiometric slabs in vacuum, at 0 K, with the film strained to the substrate. Indices are on the axes of each space group's standard setting. Each crystal was relaxed beforehand in r²SCAN+rVV10 in VASP. The learned potential PET-MAD ranked its faces and endings, and with D3 chose the arrangement, and but for magnetic metals and some other magnets set the film's thinning and inner displacements and each slab's far face, which DFT holds as they are. r²SCAN+rVV10 in our DFT code (PAW, 480 eV, dipole correction) relaxed up to 6 Å on each side of the interface, and the same atoms of each slab alone, for up to three pairs of endings. The values are those of the pair with the highest work of separation less the cost of its two cuts, which is the potential's less what the bare slabs gain in DFT. Band edges are those of the unstrained bulk crystals in HSE06, plus any spin–orbit shift from r²SCAN in VASP, lined up by the atoms' potentials in each slab's middle, and followed to the interface along any field there.", "check_against_measurements": {"summary": "The valence offsets were compared with published measurements on 103 pairs, whatever face was measured, and the conduction offsets on 40, many of them derived from measured gaps. They were 0.91 and 0.93 eV off (root mean square). Half of the valence offsets were within 0.38 eV, but 19 missed by over 1 eV, and the worst by 3.9 eV. Sorted afterwards, those with a face that is said to be made neutral by a partly filled plane, or with a warning of a field, did no better than predicting no change, and those with a gap of over 6 eV were about 1.2 eV off. The work and the dipole are unchecked. About a fifth of the library was added after this comparison: most of its magnets, ordered alloys and semimetals, every crystal of over 24 atoms, and those with Pr, Nd or a noble gas.", "properties": {"valence offset": {"bar": "missed, with a mean error in a change of 0.92 eV, against a bar of 0.35 and 1.76 for predicting no change", "least_change_taken_as_resolved": "0.95 eV"}, "conduction offset": {"bar": "missed, with a mean error in a change of 0.70 eV, against a bar of 0.35 and 1.42 for predicting no change", "least_change_taken_as_resolved": "0.95 eV"}}}, "known_limit": "Our DFT code often warns that a k-mesh, which is shifted off Γ, lacks the crystal's symmetry. For 107 bulk crystals with that warning, the HSE06 gaps were within 0.1 eV of VASP's. Its effect on the slabs is untested.", "warnings": ["Nothing tests how far the two crystals would react in time, or whether this interface could be grown. Other faces, endings or oxygen contents can give very different values."], "substrate": {"formula": "HfO2", "space_group": "Fm-3m", "lattice_lengths_A": [5.038, 5.038, 5.038], "face": "(111)", "cells_in_the_ending": 1, "outer_planes_before_relaxing": "O, Hf at 0.7 Å, O at 1.5 Å, O at 2.9 Å", "on_the_relaxed_bare_face": "each element's outermost atom lies at a depth of 0.0 Å for O and 0.8 Å for Hf", "hse06_gap_eV": 5.43, "r2scan_rvv10_gap_without_spin_orbit_coupling_eV": 4.29, "spin_orbit_coupling_included": true, "bare_ionisation_energy_eV": 7.87, "bare_electron_affinity_eV": 2.44}, "film": {"formula": "Ba3In2O6", "space_group": "I4/mmm", "lattice_lengths_A": [4.193, 4.193, 21.545], "face": "(001)", "cells_in_the_ending": 1, "outer_planes_before_relaxing": "O, Ba at 0.3 Å, In at 2.1 Å, O₂ at 2.5 Å", "on_the_relaxed_bare_face": "each element's outermost atom lies at a depth of 0.0 Å for O, 0.3 Å for Ba and 2.0 Å for In", "note": "The lattice lengths are the unstrained crystal's, and the bare levels the strained film's.", "hse06_gap_eV": 2.12, "r2scan_rvv10_gap_without_spin_orbit_coupling_eV": 1.33, "spin_orbit_coupling_included": true, "bare_ionisation_energy_eV": 5.08, "bare_electron_affinity_eV": 2.97}, "fit": "3 cells of Ba₃In₂O₆(001) on 5 of HfO₂(111), with [1-10] along [1-21], in 55.0 Å² and 204 atoms; the film is strained by +4.1% and +0.1% in the plane and −1.4% along its normal", "values": {"valence_offset_eV": -0.14, "conduction_offset_eV": -3.45, "work_of_separation_J_per_m2": 0.95, "shortest_distance_across_A": 2.09, "interface_dipole_eV": -2.92, "alignment": "between types I and II, as the two valence edges are nearly level"}, "standard_errors": {}, "definitions": {"valence_offset_eV": "The film's valence edge less the substrate's.", "conduction_offset_eV": "The film's conduction edge less the substrate's.", "work_of_separation_J_per_m2": "The energy to part the interface into two relaxed slabs, with the film still strained.", "shortest_distance_across_A": "The shortest distance between an atom of the substrate and one of the film.", "interface_dipole_eV": "How far joining raises the film's levels against the substrate's, from where a common vacuum level puts them."}, "search": ["the learned potential PET-MAD, with D3's dispersion, relaxed 32 placings, and has a work of separation of 1.01 J/m² for this one", "HfO₂ ends, before relaxing and in one cell of its face, in O, Hf at 0.7 Å, O at 1.5 Å, O at 2.9 Å", "Ba₃In₂O₆ ends, before relaxing and in one cell of its face, in O, Ba at 0.3 Å, In at 2.1 Å, O₂ at 2.5 Å"], "other_endings": [], "bonding": "shortest distance across 2.09 Å (O–Hf, the film's atom first); contacts within 1.17 times their covalent radii and 0.7 Å of both atoms' shortest: O–Hf 3.6 per nm² at 2.09–2.14 Å, Ba–O 7.3 per nm² at 2.49–2.74 Å, Ba–Hf 1.8 per nm² at 3.36 Å", "structure": {"cell_A": [[0.0, 6.17, 0.0], [-8.906, -3.085, 0.0], [0.0, 0.0, 64.0]], "symbols": "O Hf O O Hf O O Hf O O Hf O O Hf O O Hf O O Hf O O Hf O O Hf O O Hf O O Hf O O Hf O O Hf O O Hf O O Hf O O Hf O O Hf O O Hf O O Hf O O Hf O O Hf O O Hf O O Hf O O Hf O O Hf O O Hf O O Hf O O Hf O O Hf O O Hf O O Hf O O Hf O O Hf O O Hf O O Hf O O Ba In O O Ba O O In Ba O O Ba In O O Ba O O In Ba O O Ba In O O Ba O O In Ba O O Ba In O O Ba O O In Ba O O Ba In O O Ba O O In Ba O O Ba In O O Ba O O In Ba O O Ba In O O Ba O O In Ba O O Ba In O O Ba O O In Ba O O Ba In O O Ba O O In Ba O", "substrate_atoms": 105, "positions_from_the_learned_potential_A": [[-7.12, 2.06, 6.58], [-7.13, -0.01, 7.38], [-5.34, 1.03, 8.12], [-7.12, -0.0, 9.52], [-5.35, 1.03, 10.26], [-7.12, 2.06, 10.99], [-5.34, 1.03, 12.45], [-7.12, 2.06, 13.18], [-7.12, 0.0, 13.91], [-7.12, 2.06, 15.36], [-7.12, 0.0, 16.09], [-5.34, 1.03, 16.82], [-7.12, 0.0, 18.27], [-5.34, 1.03, 19.0], [-7.12, 2.06, 19.73], [-5.39, 1.07, 21.14], [-7.03, 2.11, 21.97], [-6.9, 0.07, 22.81], [-7.04, 2.3, 24.19], [-7.13, 0.1, 24.8], [-5.54, 1.13, 25.86], [-3.56, 2.06, 6.58], [-3.57, -0.01, 7.38], [-1.78, 1.03, 8.12], [-3.56, -0.0, 9.52], [-1.79, 1.03, 10.26], [-3.56, 2.06, 10.99], [-1.78, 1.03, 12.45], [-3.56, 2.06, 13.18], [-3.56, 0.0, 13.91], [-3.56, 2.06, 15.36], [-3.56, 0.0, 16.09], [-1.78, 1.03, 16.82], [-3.56, 0.0, 18.27], [-1.78, 1.03, 19.0], [-3.56, 2.06, 19.73], [-1.74, 1.1, 21.23], [-3.62, 2.01, 22.02], [-3.63, -0.06, 22.42], [-3.41, 1.73, 24.17], [-3.51, 0.03, 25.4], [-1.48, 1.2, 25.84], [-5.34, -1.03, 6.58], [-5.35, 3.08, 7.38], [-3.56, 4.11, 8.12], [-5.34, 3.08, 9.52], [-3.57, 4.11, 10.26], [-5.34, -1.03, 10.99], [-3.56, 4.11, 12.45], [-5.34, -1.03, 13.18], [-5.34, 3.09, 13.91], [-5.34, -1.03, 15.36], [-5.34, 3.09, 16.09], [-3.56, 4.11, 16.82], [-5.34, 3.09, 18.27], [-3.56, 4.11, 19.0], [-5.34, -1.03, 19.73], [-3.54, 4.05, 21.11], [-5.28, -1.07, 21.85], [-5.28, 3.15, 22.6], [-5.23, -1.03, 24.63], [-5.58, 3.25, 25.58], [-3.43, 3.78, 25.83], [-8.9, -1.03, 6.58], [-0.0, 6.16, 7.38], [-7.12, -2.06, 8.12], [-8.91, 3.08, 9.52], [-7.13, -2.06, 10.26], [-0.0, 2.06, 10.99], [-7.12, -2.06, 12.45], [0.0, 2.06, 13.18], [-0.0, 0.0, 13.91], [0.0, 2.06, 15.36], [-0.0, 0.0, 16.09], [-7.12, -2.06, 16.82], [-0.0, 0.0, 18.27], [-7.12, -2.06, 19.0], [0.0, 2.06, 19.73], [-7.19, -2.01, 21.23], [-0.03, 2.09, 21.86], [-0.06, 6.03, 22.64], [-8.88, -1.01, 23.93], [-0.07, 0.04, 24.66], [-7.39, -1.86, 25.81], [-1.78, 5.14, 6.58], [-1.78, 3.08, 7.38], [-8.9, 1.03, 8.12], [-1.78, 3.08, 9.52], [-0.01, 4.11, 10.26], [-1.78, 5.14, 10.99], [-0.0, 4.11, 12.45], [-1.78, 5.14, 13.18], [-1.78, 3.09, 13.91], [-1.78, 5.14, 15.36], [-1.78, 3.09, 16.09], [-0.0, 4.11, 16.82], [-1.78, 3.09, 18.27], [0.0, 4.11, 19.0], [-1.78, 5.14, 19.73], [-8.85, 0.95, 21.21], [-1.89, 5.16, 21.91], [-1.88, 3.2, 22.72], [-1.98, 5.31, 24.25], [-1.78, 3.05, 24.77], [-0.01, 4.21, 25.44], [-2.97, 0.13, 57.42], [-2.97, 3.21, 57.08], [-2.97, 0.13, 55.37], [-4.45, -1.42, 54.99], [-1.49, 4.75, 54.99], [-2.97, 3.21, 53.2], [-4.45, -1.42, 51.41], [-1.49, 4.75, 51.41], [-2.97, 0.12, 51.04], [-2.97, 3.21, 49.32], [-2.97, 0.12, 48.97], [-2.97, 3.21, 46.8], [-2.97, 0.13, 46.45], [-2.97, 3.21, 44.73], [-1.48, 4.75, 44.36], [-4.45, -1.42, 44.36], [-2.97, 0.12, 42.58], [-1.49, 4.75, 40.79], [-4.45, -1.42, 40.79], [-2.97, 3.21, 40.42], [-2.97, 0.13, 38.7], [-2.97, 3.21, 38.35], [-2.97, 0.12, 36.18], [-2.97, 3.21, 35.83], [-2.97, 0.12, 34.11], [-4.45, -1.42, 33.74], [-1.48, 4.75, 33.74], [-2.98, 3.21, 31.98], [-4.43, -1.41, 30.15], [-1.52, 4.78, 30.13], [-3.01, 0.12, 29.66], [-2.85, 3.22, 28.2], [-3.34, -0.0, 27.5], [-0.0, 3.22, 57.42], [-8.9, -2.96, 57.08], [-8.9, 0.13, 55.37], [-1.48, 1.67, 54.99], [-7.42, -1.42, 54.99], [-0.0, 0.12, 53.2], [-1.49, 1.67, 51.41], [-7.42, -1.42, 51.41], [-0.0, 3.21, 51.04], [-0.0, 0.13, 49.32], [-0.0, 3.21, 48.97], [-0.0, 0.12, 46.8], [-0.0, 3.21, 46.45], [-0.0, 0.12, 44.73], [-7.42, -1.42, 44.36], [-1.48, 1.67, 44.36], [-0.0, 3.21, 42.58], [-7.42, -1.42, 40.79], [-1.49, 1.67, 40.79], [-0.0, 0.12, 40.42], [-0.0, 3.21, 38.7], [-0.0, 0.12, 38.35], [-0.0, 3.21, 36.18], [-0.0, 0.13, 35.83], [-0.0, 3.21, 34.11], [-1.48, 1.67, 33.74], [-7.42, -1.42, 33.74], [-0.01, 0.14, 31.95], [-1.52, 1.62, 30.13], [-7.38, -1.44, 30.24], [-8.89, 0.19, 29.91], [-8.86, -2.63, 28.01], [-8.82, -0.08, 27.94], [-5.94, 3.22, 57.42], [-5.93, 0.13, 57.08], [-5.94, 3.21, 55.37], [-7.42, 1.67, 54.99], [-4.45, 1.67, 54.99], [-5.94, 0.12, 53.2], [-7.42, 1.67, 51.41], [-4.45, 1.67, 51.41], [-5.94, 3.21, 51.04], [-5.94, 0.13, 49.32], [-5.94, 3.21, 48.97], [-5.94, 0.12, 46.8], [-5.94, 3.21, 46.45], [-5.94, 0.12, 44.73], [-4.45, 1.67, 44.36], [-7.42, 1.67, 44.36], [-5.94, 3.21, 42.58], [-4.45, 1.67, 40.79], [-7.42, 1.67, 40.79], [-5.94, 0.12, 40.42], [-5.94, 3.21, 38.7], [-5.94, 0.12, 38.35], [-5.94, 3.21, 36.18], [-5.94, 0.13, 35.83], [-5.94, 3.21, 34.11], [-7.42, 1.67, 33.74], [-4.45, 1.67, 33.74], [-5.92, 0.12, 31.99], [-7.37, 1.71, 30.19], [-4.45, 1.67, 30.07], [-5.9, 3.23, 29.77], [-6.06, 0.15, 28.2], [-5.71, 3.31, 27.64]], "relaxed_positions_A": [[-7.12, 2.06, 6.58], [-7.13, -0.01, 7.38], [-5.34, 1.03, 8.12], [-7.12, -0.0, 9.52], [-5.35, 1.03, 10.26], [-7.12, 2.06, 10.99], [-5.34, 1.03, 12.45], [-7.12, 2.06, 13.18], [-7.12, 0.0, 13.91], [-7.12, 2.06, 15.36], [-7.12, 0.0, 16.09], [-5.34, 1.03, 16.82], [-7.12, 0.0, 18.27], [-5.34, 1.03, 19.0], [-7.12, 2.06, 19.73], [-5.39, 1.07, 21.15], [-7.03, 2.11, 21.96], [-6.92, 0.06, 22.79], [-7.04, 2.27, 24.2], [-7.13, 0.09, 24.78], [-5.5, 1.13, 25.88], [-3.56, 2.06, 6.58], [-3.57, -0.01, 7.38], [-1.78, 1.03, 8.12], [-3.56, -0.0, 9.52], [-1.79, 1.03, 10.26], [-3.56, 2.06, 10.99], [-1.78, 1.03, 12.45], [-3.56, 2.06, 13.18], [-3.56, 0.0, 13.91], [-3.56, 2.06, 15.36], [-3.56, 0.0, 16.09], [-1.78, 1.03, 16.82], [-3.56, 0.0, 18.27], [-1.78, 1.03, 19.0], [-3.56, 2.06, 19.73], [-1.74, 1.1, 21.24], [-3.62, 2.01, 22.01], [-3.63, -0.06, 22.42], [-3.39, 1.73, 24.16], [-3.5, 0.03, 25.4], [-1.51, 1.18, 25.85], [-5.34, -1.03, 6.58], [-5.35, 3.08, 7.38], [-3.56, 4.11, 8.12], [-5.34, 3.08, 9.52], [-3.57, 4.11, 10.26], [-5.34, -1.03, 10.99], [-3.56, 4.11, 12.45], [-5.34, -1.03, 13.18], [-5.34, 3.09, 13.91], [-5.34, -1.03, 15.36], [-5.34, 3.09, 16.09], [-3.56, 4.11, 16.82], [-5.34, 3.09, 18.27], [-3.56, 4.11, 19.0], [-5.34, -1.03, 19.73], [-3.54, 4.05, 21.11], [-5.28, -1.08, 21.85], [-5.28, 3.15, 22.62], [-5.25, -1.02, 24.62], [-5.58, 3.24, 25.56], [-3.44, 3.79, 25.82], [-8.9, -1.03, 6.58], [-0.0, 6.16, 7.38], [-7.12, -2.06, 8.12], [-8.91, 3.08, 9.52], [-7.13, -2.06, 10.26], [-0.0, 2.06, 10.99], [-7.12, -2.06, 12.45], [0.0, 2.06, 13.18], [0.0, 0.0, 13.91], [0.0, 2.06, 15.36], [0.0, 0.0, 16.09], [-7.12, -2.06, 16.82], [0.0, 0.0, 18.27], [-7.12, -2.06, 19.0], [0.0, 2.06, 19.73], [-7.18, -2.02, 21.23], [-0.03, 2.09, 21.86], [-0.05, 6.04, 22.64], [-8.89, -1.01, 23.94], [-0.07, 0.03, 24.65], [-7.39, -1.88, 25.81], [-1.78, 5.14, 6.58], [-1.78, 3.08, 7.38], [-8.9, 1.03, 8.12], [-1.78, 3.08, 9.52], [-0.01, 4.11, 10.26], [-1.78, 5.14, 10.99], [0.0, 4.11, 12.45], [-1.78, 5.14, 13.18], [-1.78, 3.09, 13.91], [-1.78, 5.14, 15.36], [-1.78, 3.09, 16.09], [0.0, 4.11, 16.82], [-1.78, 3.09, 18.27], [0.0, 4.11, 19.0], [-1.78, 5.14, 19.73], [-8.85, 0.96, 21.21], [-1.88, 5.17, 21.91], [-1.86, 3.2, 22.72], [-1.98, 5.3, 24.24], [-1.78, 3.05, 24.75], [-0.02, 4.21, 25.46], [-2.97, 0.12, 57.41], [-2.96, 3.2, 57.07], [-2.97, 0.12, 55.37], [-4.45, -1.43, 54.99], [-1.48, 4.74, 54.99], [-2.97, 3.2, 53.2], [-4.45, -1.43, 51.41], [-1.48, 4.74, 51.41], [-2.97, 0.11, 51.04], [-2.97, 3.2, 49.32], [-2.97, 0.11, 48.97], [-2.97, 3.2, 46.8], [-2.97, 0.12, 46.45], [-2.97, 3.2, 44.73], [-1.48, 4.74, 44.36], [-4.45, -1.43, 44.36], [-2.97, 0.12, 42.57], [-1.48, 4.74, 40.79], [-4.45, -1.43, 40.79], [-2.97, 3.2, 40.42], [-2.97, 0.12, 38.7], [-2.97, 3.2, 38.35], [-2.97, 0.11, 36.18], [-2.97, 3.2, 35.83], [-2.97, 0.12, 34.11], [-4.45, -1.43, 33.74], [-1.48, 4.74, 33.74], [-2.98, 3.19, 31.96], [-4.44, -1.42, 30.18], [-1.53, 4.75, 30.16], [-3.01, 0.1, 29.67], [-2.86, 3.2, 28.17], [-3.32, -0.02, 27.53], [0.0, 3.21, 57.41], [-8.9, -2.97, 57.07], [-8.9, 0.12, 55.37], [-1.48, 1.66, 54.99], [-7.42, -1.43, 54.99], [-0.0, 0.12, 53.2], [-1.48, 1.66, 51.41], [-7.42, -1.43, 51.41], [-0.0, 3.2, 51.04], [-0.0, 0.12, 49.32], [0.0, 3.2, 48.97], [-0.0, 0.11, 46.8], [0.0, 3.2, 46.45], [0.0, 0.12, 44.73], [-7.42, -1.43, 44.36], [-1.48, 1.66, 44.36], [-0.0, 3.2, 42.57], [-7.42, -1.43, 40.79], [-1.48, 1.66, 40.79], [-0.0, 0.11, 40.42], [-0.0, 3.2, 38.7], [0.0, 0.11, 38.35], [-0.0, 3.2, 36.18], [0.0, 0.12, 35.83], [0.0, 3.2, 34.11], [-1.48, 1.66, 33.74], [-7.42, -1.43, 33.74], [-0.01, 0.12, 31.93], [-1.53, 1.6, 30.15], [-7.39, -1.45, 30.25], [-8.9, 0.17, 29.91], [-8.88, -2.65, 27.99], [-8.82, -0.09, 27.94], [-5.94, 3.21, 57.41], [-5.93, 0.12, 57.07], [-5.93, 3.2, 55.37], [-7.42, 1.66, 54.99], [-4.45, 1.66, 54.99], [-5.94, 0.12, 53.2], [-7.42, 1.66, 51.41], [-4.45, 1.66, 51.41], [-5.94, 3.2, 51.04], [-5.94, 0.12, 49.32], [-5.94, 3.2, 48.97], [-5.94, 0.11, 46.8], [-5.94, 3.2, 46.45], [-5.94, 0.12, 44.73], [-4.45, 1.66, 44.36], [-7.42, 1.66, 44.36], [-5.94, 3.2, 42.57], [-4.45, 1.66, 40.79], [-7.42, 1.66, 40.79], [-5.94, 0.11, 40.42], [-5.94, 3.2, 38.7], [-5.94, 0.11, 38.35], [-5.94, 3.2, 36.18], [-5.94, 0.12, 35.83], [-5.94, 3.2, 34.11], [-7.42, 1.66, 33.74], [-4.45, 1.66, 33.74], [-5.92, 0.12, 31.97], [-7.37, 1.7, 30.2], [-4.45, 1.66, 30.09], [-5.9, 3.22, 29.76], [-6.06, 0.12, 28.17], [-5.71, 3.32, 27.65]], "largest_force_eV_per_A": 0.044}, "run_times": ["structure search with the learned potential PET-MAD and D3 (204 atoms): 373 s on 16 vCPUs (Intel Xeon).", "r²SCAN+rVV10 potentials and edges of a bulk crystal in our DFT code, 2 runs (3 to 11 atoms): 7 to 12 s each on 16 vCPUs (AMD EPYC, Intel Xeon).", "HSE06 band edges of a bulk crystal in our DFT code, 2 runs (3 to 11 atoms): 8 s each on 16 vCPUs (AMD EPYC, Intel Xeon).", "r²SCAN+rVV10 relaxation of a slab in our DFT code, 3 runs (99 to 204 atoms): 58 to 1,303 s each on 16 vCPUs (AMD EPYC, Intel Xeon).", "r²SCAN+rVV10 single point of a slab in our DFT code (204 atoms): 341 s on 60 vCPUs (Intel Xeon).", "r²SCAN+rVV10 single point of a slab in our DFT code, 2 runs (99 to 105 atoms): 52 to 220 s each on 16 vCPUs (AMD EPYC, Intel Xeon)."]}